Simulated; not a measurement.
{"series": "Adsorption of the compounds MCp2 on amorphous InGaZnO₄ with 6.9 OH per nm²", "what_changes": "the central atom M", "about": "These values are gathered from the members' own records, and the series may have further members that aren't given here. A pair of members is compared in the methods that have both. The methods disagree on it if two put it in opposite orders, each by more than any stated margin, and it's otherwise too close to tell if one is within that margin. Signs are counted likewise. A percentage is null where the mean size is within the margin. Agreement between methods doesn't show that they're right.", "quantities": [{"quantity": "adsorption energy, in eV", "methods_and_checks": ["Plane-wave PAW DFT, with one adsorbate in a periodic slab's cell. A learned potential proposed the poses, r²SCAN+rVV10 relaxed the best, and the other functionals took its lowest structure, which they relaxed again on metals and left as it was elsewhere, so another form may be lower in them. Each value is for the lowest structure found in which the adsorbate stays whole, counted from the clean slab and the free adsorbate, and is negative for binding. A member that reacted in every start, or in effect in its lowest structure, is missing. Reactions weren't searched for and no barrier was calculated, so a member with no remark on a lower product may be only metastable too. Members can also differ in their cell, as each one's coverage shows, and unlike surfaces in their slab's thickness and in how fully they're ended."], "members": [{"member": "MgCp2", "note": "0.9 per nm²; Mg bonded to the surface's O at 2.00 Å, with 4 Mg–C bonds much stretched, with 1 In–O and 1 Zn–O bonds of the slab opened; counted from a metastable form of the clean slab; its class is unchecked against measurements; its own record has a doubt", "r²SCAN+rVV10": -2.14, "rev-vdW-DF2": -1.8, "RPBE-D3": -1.93, "HSE06-D3": -2.21, "ωB97M-V": -2.09}, {"member": "CoCp2", "note": "0.9 per nm²; no bond to the surface; counted from a metastable form of the clean slab; its class is unchecked against measurements; its own record has a doubt", "r²SCAN+rVV10": -1.04, "rev-vdW-DF2": -1.07, "RPBE-D3": -1.13, "HSE06-D3": -0.91}, {"member": "RuCp2", "note": "0.9 per nm²; no bond to the surface; counted from a metastable form of the clean slab; its class is unchecked against measurements", "r²SCAN+rVV10": -0.99, "rev-vdW-DF2": -0.82, "RPBE-D3": -0.93, "HSE06-D3": -1.07, "ωB97M-V": -1.01}], "agreement": {"margin": 0.05, "all methods": {"on_each_member's_sign": {"agree": 3, "disagree": 0}, "on_each_pair's_order": {"agree": 2, "disagree": 1}}, "rev-vdW-DF2 against r²SCAN+rVV10": {"on_each_member's_sign": {"agree": 3, "disagree": 0}, "on_each_pair's_order": {"agree": 2, "disagree": 0, "too_close_to_tell": 1}, "mean_difference": 0.16, "mean_absolute_difference_as_percent_of_the_mean_size": 12.9, "mean_absolute_difference_in_changes_between_members_as_percent_of_their_mean_size": 32.2}, "RPBE-D3 against r²SCAN+rVV10": {"on_each_member's_sign": {"agree": 3, "disagree": 0}, "on_each_pair's_order": {"agree": 2, "disagree": 0, "too_close_to_tell": 1}, "mean_difference": 0.06, "mean_absolute_difference_as_percent_of_the_mean_size": 8.6, "mean_absolute_difference_in_changes_between_members_as_percent_of_their_mean_size": 26.1}, "HSE06-D3 against r²SCAN+rVV10": {"on_each_member's_sign": {"agree": 3, "disagree": 0}, "on_each_pair's_order": {"agree": 2, "disagree": 0, "too_close_to_tell": 1}, "mean_difference": -0.00667, "mean_absolute_difference_as_percent_of_the_mean_size": 6.7, "mean_absolute_difference_in_changes_between_members_as_percent_of_their_mean_size": 18.3}, "ωB97M-V against r²SCAN+rVV10": {"on_each_member's_sign": {"agree": 2, "disagree": 0}, "on_each_pair's_order": {"agree": 1, "disagree": 0}, "mean_difference": 0.015, "mean_absolute_difference_as_percent_of_the_mean_size": 2.2, "mean_absolute_difference_in_changes_between_members_as_percent_of_their_mean_size": 6.1}}}]}